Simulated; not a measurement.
{"step": "PhEt* → cyclo[C(CHCH3)CHCHCHCHCH]* + H*", "abbreviations": {"PhEt": "ethylbenzene, C8H10"}, "face": "Ru(0001)", "method": "r²SCAN+rVV10 single points in two plane-wave PAW programs, our DFT code and VASP 6.6.1 (at 600 eV, mostly on its GW or hard potentials, with real-space projectors and from a rough start in RPBE), on a saddle and the minima on its two sides, as rev-vdW-DF2 made them from a learned potential's path. They share the slab of 64 atoms, the k-mesh and the smearing. Both values are without spin, so that they can be compared. rev-vdW-DF2 found no moment at the saddle, though r²SCAN may have a lower, magnetic state. The minima needn't be the lowest states of the reactants and products, and a star marks what is adsorbed. This tests the programs, and says nothing of the functional's own error.", "bonded": {"before": "H to 1 Ru; C to 1 Ru (×4)", "top": "C to 1 Ru (×7); H to 1 Ru", "after": "C to 1 Ru (×5); H to 3 Ru"}, "top_above_the_minimum_before_it_eV": {"our DFT code": 0.081, "VASP": 0.079, "difference": "0.002 eV, of values near zero"}, "top_above_the_minimum_after_it_eV": {"our DFT code": 0.623, "VASP": 0.623, "difference": "0.000 eV, 0.0% of their mean size"}, "run_times": ["r²SCAN+rVV10 single point on a slab in our DFT code, with a search for lower electronic states, 3 runs (82 atoms): 136 to 198 s each on 16 vCPUs (AMD EPYC)."]}